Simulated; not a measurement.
{"material": "Pm-3m SrMg(100) on R-3m KLaO₂(10-14)", "family": "metals on semiconductors and insulators", "design": {"substrate": "KLaO2", "film": "SrMg", "fit": 1}, "method": "One abrupt interface between two stoichiometric slabs in vacuum, at 0 K, with the film strained to the substrate. Indices are on the axes of each space group's standard setting. Each crystal was relaxed beforehand in r²SCAN+rVV10 in VASP. The learned potential PET-MAD ranked its faces and endings, and with D3 chose the arrangement, and but for magnetic metals and some other magnets set the film's thinning and inner displacements and each slab's far face, which DFT holds as they are. r²SCAN+rVV10 in our DFT code (PAW, 480 eV, dipole correction) relaxed up to 6 Å on each side of the interface, and the same atoms of each slab alone, for up to three pairs of endings. The values are those of the pair with the highest work of separation less the cost of its two cuts, which is the potential's less what the bare slabs gain in DFT. Band edges are those of the unstrained bulk crystals in HSE06, plus any spin–orbit shift from r²SCAN in VASP, lined up by the atoms' potentials in each slab's middle, and followed to the interface along any field there.", "check_against_measurements": {"summary": "The barriers were compared with published measurements on 249 pairs, whatever face was measured and with a pair's two barriers related by its measured gap, and were 0.45 eV off for electrons and 0.53 for holes (root mean square), with the largest misses on wide gaps. Their differences between two substrates under one metal beat predicting none, though for electrons only narrowly without the gaps of over 5 eV, but those between two metals on one substrate didn't: they were 0.44 eV off against 0.38, though 70% of those measured at 0.2 eV or more had the right sign. The works were compared with those of 62 pairs, mostly from liquid drops on ceramics or glass and then raised by 28% (the median by which the solid metals' calculated surface energies exceed their liquids' measured surface tensions), and were 0.76 J/m² too high on average, most of all on nitrides, SiC and diamond, and their differences were worse than predicting none (1.04 against 0.54 J/m²). The dipole is unchecked. Where two metals' barriers were calculated to differ by 0.65 eV or more, the measured difference was typically a third of that, so a ranking of metals is the calculation's, and may not hold in real contacts. The 25 electron barriers that were calculated at 0.6 eV or less, with 1.5 eV or more for holes, were 0.5 eV too low on average. About a fifth of the library was added after this comparison: most of its magnets, ordered alloys and semimetals, every crystal of over 24 atoms, and those with Pr, Nd or a noble gas. Eleven electron barriers with those metals, seven of them Cr's, were then 0.77 eV off, or 0.43 without Cr on BN, which was 2.2 eV too low. Three more were stopped unfinished.", "properties": {"electron barrier": {"bar": "missed, with an error in a change of substrate of 0.63 eV, against a bar of 0.40 and 1.31 for predicting no change", "least_change_taken_as_resolved": "0.65 eV"}, "hole barrier": {"bar": "missed, with an error in a change of substrate of 0.80 eV, against a bar of 0.40 and 1.71 for predicting no change", "least_change_taken_as_resolved": "0.8 eV"}}, "failed": {"a barrier's change between two metals on one substrate": "an error of 0.44 eV, against a bar of 0.40 and 0.38 for predicting no change", "work of separation": "an error in a change of 1.04 J/m², against a bar of 0.45 and 0.54 for predicting no change"}}, "known_limit": "Against measurements of liquid metals on crystals with a gap, this method's works of separation did worse than predicting no change. They are those of ideal, clean faces, and can be many times the measured ones, above all on diamond, SiC and nitrides. Our DFT code often warns that a k-mesh, which is shifted off Γ, lacks the crystal's symmetry. For 107 bulk crystals with that warning, the HSE06 gaps were within 0.1 eV of VASP's. Its effect on the slabs is untested.", "warnings": ["Nothing tests how far the two crystals would react in time, or whether this interface could be grown. Other faces, endings or oxygen contents can give very different values."], "caution": "Some of these results are doubtful; see the notes after them.", "substrate": {"formula": "KLaO2", "space_group": "R-3m", "lattice_lengths_A": [3.703, 3.703, 18.497], "face": "(10-14)", "cells_in_the_ending": 1, "outer_planes_before_relaxing": "KLaO, O at 0.4 Å, KLaO at 2.8 Å", "on_the_relaxed_bare_face": "each element's outermost atom lies at a depth of 0.0 Å for K, 0.1 Å for O and 0.1 Å for La", "hse06_gap_eV": 5.13, "r2scan_rvv10_gap_without_spin_orbit_coupling_eV": 4.18, "spin_orbit_coupling_included": true, "bare_ionisation_energy_eV": 4.74, "bare_electron_affinity_eV": -0.39}, "film": {"formula": "SrMg", "space_group": "Pm-3m", "lattice_lengths_A": [4.179, 4.179, 4.179], "face": "(100)", "cells_in_the_ending": 1, "outer_planes_before_relaxing": "Mg, Sr at 2.1 Å", "on_the_relaxed_bare_face": "each element's outermost atom lies at a depth of 0.0 Å for Mg and 1.7 Å for Sr", "note": "The lattice lengths are the unstrained crystal's, and the bare levels the strained film's.", "bare_work_function_eV": 3.38}, "fit": "8 cells of SrMg(100) on 5 of KLaO₂(10-14), with [010] along [3-2-1-1], in 138.9 Å² and 188 atoms; the film is strained by +0.4% and −0.9% in the plane and +0.1% along its normal", "values": {"electron_barrier_eV": 1.4, "hole_barrier_eV": 3.73, "work_of_separation_J_per_m2": 0.78, "shortest_distance_across_A": 1.99, "interface_dipole_eV": 2.38}, "standard_errors": {}, "definitions": {"electron_barrier_eV": "The substrate's conduction edge less the Fermi level.", "hole_barrier_eV": "The Fermi level less the substrate's valence edge.", "work_of_separation_J_per_m2": "The energy to part the interface into two relaxed slabs, with the film still strained.", "shortest_distance_across_A": "The shortest distance between an atom of the substrate and one of the film.", "interface_dipole_eV": "How far joining raises the film's levels against the substrate's, from where a common vacuum level puts them."}, "search": ["the learned potential PET-MAD, with D3's dispersion, relaxed 32 placings of 2 pairs of endings, and has a work of separation of 0.72 J/m² for this one", "KLaO₂ ends, before relaxing and in one cell of its face, in KLaO, O at 0.4 Å, KLaO at 2.8 Å", "SrMg ends, before relaxing and in one cell of its face, in Mg, Sr at 2.1 Å"], "other_endings": ["in the same DFT with SrMg ending in Sr, Mg at 2.1 Å, which ranks 0.41 J/m² behind: electron barrier 1.09 eV, hole barrier 4.04 eV, dipole +2.08 eV and work of separation 0.39 J/m², with a bare work function of 2.78 eV for SrMg and Sr–O nearest across (its joined cell's furthest atom, of Sr, moved 1.05 Å; less sure, for a field in a slab)"], "bonding": "shortest distance across 1.99 Å (Mg–O, the film's atom first); contacts within 1.17 times their covalent radii and 0.7 Å of both atoms' shortest: Mg–O 3.6 per nm² at 1.99–2.10 Å, Mg–La 2.2 per nm² at 3.51–3.79 Å, Mg–K 0.7 per nm² at 3.62 Å", "structure": {"cell_A": [[3.703, 7.503, 0.0], [-14.813, 7.503, 0.0], [0.0, 0.0, 43.2]], "symbols": "O K La O O K La O O K La O O K La O O K La O O K La O O K La O O K La O O K La O O K La O O K La O O K La O O K La O O K La O O K La O O K La O O K La O O K La O O K La O O K La O O K La O O K La O O K La O O K La O O K La O O K La O O K La O O K La O O K La O O K La O O K La O O K La O O K La O O K La O O K La O Sr Mg Sr Mg Sr Mg Sr Mg Sr Mg Sr Mg Sr Mg Sr Mg Sr Mg Sr Mg Sr Mg Sr Mg Sr Mg Sr Mg Sr Mg Sr Mg Sr Mg Sr Mg Sr Mg Sr Mg Sr Mg Sr Mg Sr Mg Sr Mg", "substrate_atoms": 140, "positions_from_the_learned_potential_A": [[-9.26, 13.81, 7.11], [-7.4, 11.62, 7.02], [-7.41, 7.76, 7.18], [-9.26, 9.43, 7.36], [-11.11, 8.05, 9.51], [-9.26, 13.39, 9.78], [-9.26, 9.67, 9.72], [-7.41, 11.25, 9.96], [-9.26, 9.85, 12.19], [-7.41, 7.7, 12.39], [-7.41, 11.45, 12.39], [-9.26, 13.04, 12.58], [-11.11, 11.68, 14.83], [-9.26, 9.52, 15.02], [-9.26, 13.28, 15.02], [-11.11, 7.37, 15.22], [-9.26, 13.51, 17.46], [-7.41, 11.35, 17.66], [-7.41, 7.6, 17.66], [-9.26, 9.19, 17.86], [-11.11, 7.84, 20.14], [-9.25, 13.18, 20.33], [-9.24, 9.43, 20.29], [-7.42, 11.08, 20.58], [-9.25, 9.72, 22.66], [-10.98, 7.49, 22.98], [-11.1, 11.22, 22.94], [-9.28, 12.79, 23.2], [-9.26, 6.31, 7.11], [-7.4, 4.12, 7.02], [-3.7, 7.76, 7.18], [-5.56, 9.43, 7.36], [-7.4, 8.05, 9.51], [-9.26, 5.88, 9.78], [-5.56, 9.67, 9.72], [-3.7, 11.25, 9.96], [-5.55, 9.85, 12.19], [-3.7, 7.7, 12.39], [-7.41, 3.94, 12.39], [-9.26, 5.54, 12.58], [-7.41, 11.68, 14.83], [-5.55, 9.52, 15.02], [-9.26, 5.77, 15.02], [-7.41, 7.37, 15.22], [-9.26, 6.01, 17.46], [-7.41, 3.85, 17.66], [-3.7, 7.6, 17.66], [-5.55, 9.19, 17.86], [-7.4, 7.85, 20.13], [-9.22, 5.68, 20.35], [-5.55, 9.45, 20.28], [-3.69, 11.07, 20.6], [-5.57, 9.71, 22.64], [-7.22, 7.58, 23.14], [-7.4, 11.22, 22.98], [-9.19, 5.32, 23.27], [-5.56, 6.31, 7.11], [-3.7, 4.12, 7.02], [-0.0, 7.76, 7.18], [-1.85, 9.43, 7.36], [-3.7, 8.05, 9.51], [-5.55, 5.88, 9.78], [-1.85, 9.67, 9.72], [-3.7, 3.74, 9.96], [-1.85, 9.85, 12.19], [-0.0, 7.7, 12.39], [-3.7, 3.94, 12.39], [-5.55, 5.54, 12.58], [-7.41, 4.18, 14.83], [-1.85, 9.52, 15.02], [-5.55, 5.77, 15.02], [-3.7, 7.37, 15.22], [-5.55, 6.01, 17.46], [-3.7, 3.85, 17.66], [0.0, 7.6, 17.66], [-1.85, 9.19, 17.86], [-3.73, 7.84, 20.11], [-5.55, 5.68, 20.32], [-1.85, 9.43, 20.29], [-3.72, 3.53, 20.53], [-1.84, 9.66, 22.63], [-3.62, 7.37, 22.99], [-3.69, 11.13, 23.0], [-5.52, 5.2, 23.39], [1.85, 6.31, 7.11], [-11.11, 11.62, 7.02], [-11.11, 7.76, 7.18], [-12.96, 9.43, 7.36], [0.0, 0.55, 9.51], [1.85, 5.88, 9.78], [-12.96, 9.67, 9.72], [-11.11, 11.25, 9.96], [-12.96, 9.85, 12.19], [-11.11, 7.7, 12.39], [-11.11, 11.45, 12.39], [1.85, 5.54, 12.58], [0.0, 4.18, 14.83], [-12.96, 9.52, 15.02], [1.85, 5.77, 15.02], [-11.11, 14.87, 15.22], [1.85, 6.01, 17.46], [-11.11, 11.35, 17.66], [-11.11, 7.6, 17.66], [-12.96, 9.19, 17.86], [0.03, 0.32, 20.12], [1.84, 5.68, 20.3], [-12.97, 9.38, 20.31], [-11.16, 11.03, 20.6], [-12.93, 9.59, 22.98], [3.52, 7.54, 22.93], [-0.09, 3.83, 22.87], [1.83, 5.32, 23.18], [-1.85, 6.31, 7.11], [0.0, 4.12, 7.02], [-0.0, 0.26, 7.18], [-1.85, 1.93, 7.36], [0.0, 8.05, 9.51], [-1.85, 5.88, 9.78], [-1.85, 2.17, 9.72], [-0.0, 3.74, 9.96], [-1.85, 2.35, 12.19], [-0.0, 0.19, 12.39], [-0.0, 3.94, 12.39], [-1.85, 5.54, 12.58], [-3.7, 4.18, 14.83], [-1.85, 2.02, 15.02], [-1.85, 5.77, 15.02], [-0.0, 7.37, 15.22], [-1.85, 6.01, 17.46], [-0.0, 3.85, 17.66], [-0.0, 0.1, 17.66], [-1.85, 1.69, 17.86], [0.01, 7.83, 20.11], [-1.87, 5.67, 20.21], [-1.87, 1.92, 20.27], [0.07, 3.5, 20.52], [-1.85, 2.18, 22.6], [-0.16, 7.55, 23.11], [-3.64, 3.7, 22.94], [-1.89, 5.25, 22.79], [-7.7, 4.06, 36.18], [-4.92, 5.0, 34.1], [-7.7, 4.06, 32.02], [-4.73, 4.97, 29.96], [-7.65, 4.24, 28.15], [-5.53, 5.25, 25.4], [-4.0, 2.18, 36.18], [-1.22, 3.12, 34.1], [-4.0, 2.19, 32.02], [-1.35, 3.12, 29.76], [-4.03, 2.22, 27.61], [-1.0, 3.03, 26.09], [-0.3, 0.31, 36.18], [-12.33, 8.75, 34.1], [-0.29, 0.31, 32.02], [-12.19, 8.74, 30.0], [-0.21, 0.11, 27.77], [-13.04, 9.29, 25.09], [-11.41, 5.93, 36.18], [-8.63, 6.87, 34.1], [-11.4, 5.94, 32.02], [-8.73, 7.12, 30.01], [-11.34, 5.99, 27.96], [-9.07, 5.67, 25.24], [-5.85, 7.81, 36.18], [-3.07, 8.75, 34.1], [-5.85, 7.81, 32.02], [-3.03, 8.68, 29.79], [-6.02, 7.67, 27.93], [-3.55, 9.15, 26.16], [-2.15, 5.93, 36.18], [0.63, 6.87, 34.1], [-2.14, 5.94, 32.02], [0.55, 6.95, 29.89], [-2.18, 5.99, 27.5], [1.81, 5.53, 25.18], [1.56, 4.06, 36.18], [-10.48, 12.5, 34.1], [1.56, 4.06, 32.02], [-10.38, 12.36, 29.96], [1.58, 3.96, 28.06], [-9.43, 13.2, 25.16], [-9.55, 9.69, 36.18], [-6.78, 10.62, 34.1], [-9.55, 9.69, 32.02], [-6.98, 10.52, 29.75], [-9.74, 9.71, 27.25], [-6.52, 10.62, 26.38]], "relaxed_positions_A": [[-9.26, 13.81, 7.11], [-7.4, 11.62, 7.02], [-7.41, 7.76, 7.18], [-9.26, 9.43, 7.36], [-11.11, 8.05, 9.51], [-9.26, 13.39, 9.78], [-9.26, 9.67, 9.72], [-7.41, 11.25, 9.96], [-9.26, 9.85, 12.19], [-7.41, 7.7, 12.39], [-7.41, 11.45, 12.39], [-9.26, 13.04, 12.58], [-11.11, 11.68, 14.83], [-9.26, 9.52, 15.02], [-9.26, 13.28, 15.02], [-11.11, 7.37, 15.22], [-9.26, 13.51, 17.46], [-7.41, 11.35, 17.66], [-7.41, 7.6, 17.66], [-9.26, 9.19, 17.86], [-11.1, 7.84, 20.12], [-9.26, 13.19, 20.35], [-9.23, 9.43, 20.3], [-7.41, 11.09, 20.56], [-9.23, 9.71, 22.65], [-10.95, 7.5, 22.98], [-11.09, 11.21, 22.94], [-9.28, 12.79, 23.17], [-9.26, 6.31, 7.11], [-7.4, 4.12, 7.02], [-3.7, 7.76, 7.18], [-5.56, 9.43, 7.36], [-7.4, 8.05, 9.51], [-9.26, 5.88, 9.78], [-5.56, 9.67, 9.72], [-3.7, 11.25, 9.96], [-5.55, 9.85, 12.19], [-3.7, 7.7, 12.39], [-7.41, 3.94, 12.39], [-9.26, 5.54, 12.58], [-7.41, 11.68, 14.83], [-5.55, 9.52, 15.02], [-9.26, 5.77, 15.02], [-7.41, 7.37, 15.22], [-9.26, 6.01, 17.46], [-7.41, 3.85, 17.66], [-3.7, 7.6, 17.66], [-5.55, 9.19, 17.86], [-7.41, 7.85, 20.11], [-9.2, 5.7, 20.37], [-5.54, 9.44, 20.29], [-3.69, 11.06, 20.59], [-5.57, 9.7, 22.62], [-7.25, 7.62, 23.2], [-7.38, 11.24, 22.94], [-9.18, 5.32, 23.24], [-5.56, 6.31, 7.11], [-3.7, 4.12, 7.02], [-0.0, 7.76, 7.18], [-1.85, 9.43, 7.36], [-3.7, 8.05, 9.51], [-5.55, 5.88, 9.78], [-1.85, 9.67, 9.72], [-3.7, 3.74, 9.96], [-1.85, 9.85, 12.19], [0.0, 7.7, 12.39], [-3.7, 3.94, 12.39], [-5.55, 5.54, 12.58], [-7.41, 4.18, 14.83], [-1.85, 9.52, 15.02], [-5.55, 5.77, 15.02], [-3.7, 7.37, 15.22], [-5.55, 6.01, 17.46], [-3.7, 3.85, 17.66], [0.0, 7.6, 17.66], [-1.85, 9.19, 17.86], [-3.73, 7.84, 20.1], [-5.55, 5.69, 20.37], [-1.84, 9.42, 20.3], [-3.72, 3.54, 20.54], [-1.83, 9.65, 22.63], [-3.63, 7.39, 23.03], [-3.68, 11.13, 22.98], [-5.53, 5.21, 23.39], [1.85, 6.31, 7.11], [-11.11, 11.62, 7.02], [-11.11, 7.76, 7.18], [-12.96, 9.43, 7.36], [0.0, 0.55, 9.51], [1.85, 5.88, 9.78], [-12.96, 9.67, 9.72], [-11.11, 11.25, 9.96], [-12.96, 9.85, 12.19], [-11.11, 7.7, 12.39], [-11.11, 11.45, 12.39], [1.85, 5.54, 12.58], [0.0, 4.18, 14.83], [-12.96, 9.52, 15.02], [1.85, 5.77, 15.02], [-11.11, 14.87, 15.22], [1.85, 6.01, 17.46], [-11.11, 11.35, 17.66], [-11.11, 7.6, 17.66], [-12.96, 9.19, 17.86], [0.02, 0.32, 20.11], [1.83, 5.7, 20.33], [-12.97, 9.37, 20.34], [-11.16, 11.02, 20.6], [-12.93, 9.56, 22.98], [3.49, 7.55, 22.94], [-0.09, 3.85, 22.87], [1.85, 5.32, 23.18], [-1.85, 6.31, 7.11], [0.0, 4.12, 7.02], [-0.0, 0.26, 7.18], [-1.85, 1.93, 7.36], [0.0, 8.05, 9.51], [-1.85, 5.88, 9.78], [-1.85, 2.17, 9.72], [-0.0, 3.74, 9.96], [-1.85, 2.35, 12.19], [0.0, 0.19, 12.39], [0.0, 3.94, 12.39], [-1.85, 5.54, 12.58], [-3.7, 4.18, 14.83], [-1.85, 2.02, 15.02], [-1.85, 5.77, 15.02], [0.0, 7.37, 15.22], [-1.85, 6.01, 17.46], [0.0, 3.85, 17.66], [0.0, 0.1, 17.66], [-1.85, 1.69, 17.86], [0.02, 7.84, 20.08], [-1.87, 5.68, 20.22], [-1.87, 1.93, 20.28], [0.08, 3.5, 20.53], [-1.85, 2.19, 22.61], [-0.17, 7.56, 23.23], [-3.64, 3.71, 22.95], [-1.88, 5.25, 22.77], [-7.72, 4.04, 36.17], [-4.95, 4.98, 34.09], [-7.72, 4.05, 32.02], [-4.75, 4.97, 30.0], [-7.66, 4.24, 28.17], [-5.59, 5.31, 25.38], [-4.02, 2.17, 36.17], [-1.24, 3.1, 34.09], [-4.02, 2.17, 32.02], [-1.36, 3.06, 29.76], [-4.08, 2.24, 27.66], [-0.97, 3.0, 26.16], [-0.32, 0.29, 36.17], [-12.35, 8.73, 34.09], [-0.31, 0.29, 32.02], [-12.27, 8.71, 30.04], [-0.19, 0.06, 27.76], [-13.05, 9.28, 25.06], [-11.43, 5.92, 36.17], [-8.65, 6.86, 34.09], [-11.42, 5.92, 32.02], [-8.74, 7.07, 30.06], [-11.36, 6.0, 27.97], [-9.08, 5.6, 25.21], [-5.87, 7.79, 36.17], [-3.09, 8.73, 34.09], [-5.87, 7.8, 32.02], [-3.06, 8.65, 29.82], [-6.04, 7.63, 28.0], [-3.62, 9.14, 26.2], [-2.17, 5.92, 36.17], [0.61, 6.86, 34.09], [-2.17, 5.92, 32.02], [0.56, 6.95, 29.88], [-2.2, 5.97, 27.56], [1.87, 5.46, 25.16], [1.53, 4.04, 36.17], [-10.5, 12.48, 34.09], [1.54, 4.05, 32.02], [-10.42, 12.41, 30.01], [1.58, 3.96, 28.08], [-9.38, 13.25, 25.09], [-9.58, 9.67, 36.17], [-6.8, 10.61, 34.09], [-9.57, 9.67, 32.02], [-6.97, 10.52, 29.81], [-9.78, 9.74, 27.45], [-6.53, 10.59, 26.4]], "largest_force_eV_per_A": 0.024}, "notes_on_the_results": {"warnings": ["The slab of KLaO₂ carries a field, by which its levels are put 0.15 eV lower at the interface than in its middle. The values are less sure for that.", "The joined cell has rearranged, moving an atom of Mg in SrMg by 2.0 Å, and another search could end elsewhere.", "The crystals have begun to react or mix, and the values include that. These atoms have lost at least half of their shortest bonds to their own crystal, and are bonded to the other: 1 Mg of SrMg (from Sr to O).", "In the joined cell, through much of the slab of SrMg, some distances between neighbours have changed by about 0.3 Å beyond any strain, so it may no longer have the structure that is named."]}, "run_times": ["structure search with the learned potential PET-MAD and D3 (188 atoms): 346 s on 16 vCPUs (AMD EPYC).", "r²SCAN+rVV10 potentials and edges of a bulk crystal in our DFT code (4 atoms): 4 s on 16 vCPUs (AMD EPYC).", "HSE06 band edges of a bulk crystal in our DFT code (4 atoms): 6 s on 16 vCPUs (AMD EPYC).", "r²SCAN+rVV10 relaxation of a slab in our DFT code, 4 runs (48 to 188 atoms): 57 to 4,514 s each on 16 vCPUs (AMD EPYC, Intel Xeon).", "r²SCAN+rVV10 single point of a slab in our DFT code, 4 runs (48 to 188 atoms): 98 to 4,502 s each on 16 vCPUs (AMD EPYC).", "r²SCAN+rVV10 relaxation of a slab in our DFT code (140 atoms): 160 s on 16 vCPUs (AMD EPYC).", "r²SCAN+rVV10 single point of a slab in our DFT code (140 atoms): 158 s on 16 vCPUs (AMD EPYC)."]}